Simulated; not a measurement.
{"series": "Wet etching by water, helped by acetic acid, with 3 further water molecules: Si–N(SiH₃)₂, with NH₂ or OH on the centre", "what_changes": "the number of OH groups on the centre", "about": "These values are gathered from the members' own records, and the series may have further members that aren't given here. A pair of members is compared in the methods that have both. The methods disagree on it if two put it in opposite orders, each by more than any stated margin, and it's otherwise too close to tell if one is within that margin. Signs are counted likewise. A percentage is null where the mean size is within the margin. Agreement between methods doesn't show that they're right.", "quantities": [{"quantity": "the free-energy barrier at 25 °C, in kJ/mol, as the largest rise from the separate reactants, their complex or an intermediate", "methods_and_checks": ["Each cluster is a free molecule, whose name gives the bond that breaks after a dash, or as atoms 1 and 2 of its SMILES, and one step's rate isn't a film's etch rate. The functionals' values are def2-TZVPD single points by PySCF 2.15.1, in SMD water unless another continuum is named, on B3LYP-D4's structures, which a learned potential proposed, and with B3LYP-D4's vibrations. Any CCSD(T) is Psi4 1.11's DLPNO, with MP2's correction to the basis limit and ωB97M-V's solvation. The separate reactants are the cluster alone, and the etchant with its waters, each at 1 mol/L but for water, which is pure. Every method's barrier is along the path whose top is the lowest found by ωB97M-V, though it may start from a minimum beside that path, and every method's highest free energy is on that same path, which needn't be the lowest by the other methods. These calculations missed their check against measurements. ωB97M-V's barriers are 13 kJ/mol (17%) off on average for molecules in water, and order 49 of 53 clearly different pairs rightly, but its differences are about as far off as the measured ones are large. Against films' etch rates it's 27 kJ/mol (30%) off for Si, Ge and their compounds, and 44 (54%) too low for metals' oxides. It orders only 24 of 35 clear pairs of films rightly, and wrongly makes nitride faster than silica in dilute HF, and Ge slower than Si in H₂O₂.", "Water's own path also runs in such a bath, so a barrier above water's doesn't mean that this etchant slows the step."]}, {"quantity": "the path's highest free energy above the separate reactants at 25 °C, in kJ/mol", "methods_and_checks": ["Each cluster is a free molecule, whose name gives the bond that breaks after a dash, or as atoms 1 and 2 of its SMILES, and one step's rate isn't a film's etch rate. The functionals' values are def2-TZVPD single points by PySCF 2.15.1, in SMD water unless another continuum is named, on B3LYP-D4's structures, which a learned potential proposed, and with B3LYP-D4's vibrations. Any CCSD(T) is Psi4 1.11's DLPNO, with MP2's correction to the basis limit and ωB97M-V's solvation. The separate reactants are the cluster alone, and the etchant with its waters, each at 1 mol/L but for water, which is pure. Every method's barrier is along the path whose top is the lowest found by ωB97M-V, though it may start from a minimum beside that path, and every method's highest free energy is on that same path, which needn't be the lowest by the other methods. These calculations missed their check against measurements. ωB97M-V's barriers are 13 kJ/mol (17%) off on average for molecules in water, and order 49 of 53 clearly different pairs rightly, but its differences are about as far off as the measured ones are large. Against films' etch rates it's 27 kJ/mol (30%) off for Si, Ge and their compounds, and 44 (54%) too low for metals' oxides. It orders only 24 of 35 clear pairs of films rightly, and wrongly makes nitride faster than silica in dilute HF, and Ge slower than Si in H₂O₂.", "Water's own path also runs in such a bath, so a barrier above water's doesn't mean that this etchant slows the step."], "members": [{"member": "Si(NH₂)₃–N(SiH₃)₂", "ωB97M-V": 29.2, "PBE0-D3(BJ)": 25.2, "r²SCAN-D4": 21.9, "LC-ωPBE-D3(BJ)": 27.7, "ωB97M-V in C-PCM": 42.5}, {"member": "Si(OH)₃–N(SiH₃)₂", "ωB97M-V": 83.1, "PBE0-D3(BJ)": 83.9, "r²SCAN-D4": 76.4, "LC-ωPBE-D3(BJ)": 86.4, "ωB97M-V in C-PCM": 85.0}], "agreement": {"margin": 4.0, "all methods": {"on_each_member's_sign": {"agree": 2, "disagree": 0}, "on_each_pair's_order": {"agree": 1, "disagree": 0}}, "PBE0-D3(BJ) against ωB97M-V": {"on_each_member's_sign": {"agree": 2, "disagree": 0}, "on_each_pair's_order": {"agree": 1, "disagree": 0}, "mean_difference": -1.6, "mean_absolute_difference_as_percent_of_the_mean_size": 4.3, "mean_absolute_difference_in_changes_between_members_as_percent_of_their_mean_size": 8.9}, "r²SCAN-D4 against ωB97M-V": {"on_each_member's_sign": {"agree": 2, "disagree": 0}, "on_each_pair's_order": {"agree": 1, "disagree": 0}, "mean_difference": -7.0, "mean_absolute_difference_as_percent_of_the_mean_size": 12.5, "mean_absolute_difference_in_changes_between_members_as_percent_of_their_mean_size": 1.1}, "LC-ωPBE-D3(BJ) against ωB97M-V": {"on_each_member's_sign": {"agree": 2, "disagree": 0}, "on_each_pair's_order": {"agree": 1, "disagree": 0}, "mean_difference": 0.9, "mean_absolute_difference_as_percent_of_the_mean_size": 4.3, "mean_absolute_difference_in_changes_between_members_as_percent_of_their_mean_size": 8.9}, "ωB97M-V in C-PCM against ωB97M-V": {"on_each_member's_sign": {"agree": 2, "disagree": 0}, "on_each_pair's_order": {"agree": 1, "disagree": 0}, "mean_difference": 7.6, "mean_absolute_difference_as_percent_of_the_mean_size": 13.5, "mean_absolute_difference_in_changes_between_members_as_percent_of_their_mean_size": 21.2}}}]}